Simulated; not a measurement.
{"formula": "Ti13Ge3", "space_group": "Pmm2", "property": "orbital make-up of the electronic states", "method": {"name": "r²SCAN, with Löwdin's projections of the states", "program": "our DFT code", "known_error": "In our tests on 61 crystals, our DFT code and VASP agreed within 0.05 eV on a centre and 1 point on a share nine times in ten, but another choice of orbitals often changes a share by 10 to 60% of itself, and typically moves a centre by 0.1 eV, or by 0.3 for an early metal's d and 0.7 for a metal's p."}, "notes": ["Our DFT code projects the states on free atoms' orbitals, made orthogonal by Löwdin's method, and our own script averages over energy, so counts and shares are approximate.", "A shell's centre is the mean energy of the middle 80% of its filled states, over all its element's atoms, and its marks are the means around their 10% and 90% points. Its count includes its share of the bonds, so a formally empty shell has one too.", "Energies are from the Fermi level, and states are counted down to −17 eV. A shell may have gaps between its marks, so its centre is a mean and needn't be a level. Weight in a distant band can pull a mark far out, and the centre too.", "Densities of states are of both spins, and are converged to about 5%, except beside narrow peaks and in dips. Those at the Fermi level are averaged over about 0.1 eV, so beside a steep edge they take in its tail.", "The rest of the states lies in shells that aren't named, such as most elements' outer s, or in no orbital, as between the atoms. Most metals' empty p shells aren't projected on, so their neighbours' counts and shares take in part of that weight."], "caution": "The crystal's structure or ground state is in some doubt; see the notes after the results.", "structure": {"cell": {"a": 4.58, "b": 6.081, "c": 9.422}, "sites": [["Ti", "1a", 0, 0, 0], ["Ti", "1a", 0, 0, 0.4653], ["Ti", "1b", 0, 0.5, 0.4956], ["Ti", "1c", 0.5, 0, 0.2672], ["Ti", "1d", 0.5, 0.5, 0.7778], ["Ti", "2g", 0, 0.2281, 0.7361], ["Ti", "2g", 0, 0.2749, 0.2307], ["Ti", "2h", 0.5, 0.2303, 0.5408], ["Ti", "2h", 0.5, 0.2733, 0.0383], ["Ge", "1b", 0, 0.5, 0.9666], ["Ge", "1c", 0.5, 0, 0.8072], ["Ge", "1d", 0.5, 0.5, 0.3036]], "relaxed_in": "r²SCAN", "starting_structure": "a guess, made by putting other elements into another crystal's structure, and relaxing or resizing it with learned potentials"}, "values": {"filled_shells": {"Ti 3d": {"electrons_per_atom": 3.0, "centre_eV": -1.25, "lower_mark_eV": -3.2, "upper_mark_eV": -0.3}, "Ge 4s": {"electrons_per_atom": 1.4, "centre_eV": -9.27, "lower_mark_eV": -9.9, "upper_mark_eV": -6.7}, "Ge 4p": {"electrons_per_atom": 3.3, "centre_eV": -3.26, "lower_mark_eV": -4.8, "upper_mark_eV": -1.4}}, "states_at_the_fermi_level_per_eV_per_atom": 0.8, "mean_states_per_eV_per_atom_in_ranges_from_the_fermi_level": {"−1.5 to 0 eV": 1.2, "−0.3 to 0 eV": 1.02, "0 to 0.3 eV": 0.74, "0 to 1.5 eV": 1.07}, "shares_at_the_fermi_level_percent": {"Ti 3d": 87, "Ge 4p": 3, "the rest": 10}, "states_at_the_fermi_level_per_eV_per_atom_of_its_element": {"Ti 3d": 0.86, "Ge 4s": 0.013, "Ge 4p": 0.14}}, "ground_state": {"method": "r²SCAN", "program": "our DFT code", "energy_above_hull_meV_per_atom": 74, "magnetic_order": "ferrimagnetic"}, "notes_on_the_results": {"notes": ["Within 1.5 eV of the Fermi level the density of states, per eV and atom and averaged over about 0.1 eV, is highest (1.53) at −0.45 eV. It stays above half of that from −1.48 to +0.03 eV. Within 1.5 eV of the Fermi level it is lowest (0.73) at +0.15 eV.", "The remaining notes are on the crystal's structure and ground state.", "The crystal's relaxation moved far from the starting structure.", "DFT often gives a metal weak moments that the real one lacks, so this one's may not be real."]}, "run_times": {"this_property": ["Our DFT code, r²SCAN single point with density of states (16 atoms, 192 k-points, 1,078-point k-mesh for the density of states, spin-polarised): 4.9 min on 16 vCPUs (AMD EPYC)."]}}